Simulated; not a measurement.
{"material": "P2₁3 PtAl(110) on Pbam Ca₂SnO₄(101)", "family": "metals on semiconductors and insulators", "design": {"substrate": "Ca2SnO4", "film": "PtAl", "fit": 1}, "method": "One abrupt interface between two stoichiometric slabs in vacuum, at 0 K, with the film strained to the substrate. Indices are on the axes of each space group's standard setting. Each crystal was relaxed beforehand in r²SCAN+rVV10 in VASP. The learned potential PET-MAD ranked its faces and endings, and with D3 chose the arrangement, and but for magnetic metals and some other magnets set the film's thinning and inner displacements and each slab's far face, which DFT holds as they are. r²SCAN+rVV10 in our DFT code (PAW, 480 eV, dipole correction) relaxed up to 6 Å on each side of the interface, and the same atoms of each slab alone, for up to three pairs of endings. The values are those of the pair with the highest work of separation less the cost of its two cuts, which is the potential's less what the bare slabs gain in DFT. Band edges are those of the unstrained bulk crystals in HSE06, plus any spin–orbit shift from r²SCAN in VASP, lined up by the atoms' potentials in each slab's middle, and followed to the interface along any field there.", "check_against_measurements": {"summary": "The barriers were compared with published measurements on 249 pairs, whatever face was measured and with a pair's two barriers related by its measured gap, and were 0.45 eV off for electrons and 0.53 for holes (root mean square), with the largest misses on wide gaps. Their differences between two substrates under one metal beat predicting none, though for electrons only narrowly without the gaps of over 5 eV, but those between two metals on one substrate didn't: they were 0.44 eV off against 0.38, though 70% of those measured at 0.2 eV or more had the right sign. The works were compared with those of 62 pairs, mostly from liquid drops on ceramics or glass and then raised by 28% (the median by which the solid metals' calculated surface energies exceed their liquids' measured surface tensions), and were 0.76 J/m² too high on average, most of all on nitrides, SiC and diamond, and their differences were worse than predicting none (1.04 against 0.54 J/m²). The dipole is unchecked. Where two metals' barriers were calculated to differ by 0.65 eV or more, the measured difference was typically a third of that, so a ranking of metals is the calculation's, and may not hold in real contacts. The 25 electron barriers that were calculated at 0.6 eV or less, with 1.5 eV or more for holes, were 0.5 eV too low on average. About a fifth of the library was added after this comparison: most of its magnets, ordered alloys and semimetals, every crystal of over 24 atoms, and those with Pr, Nd or a noble gas. Eleven electron barriers with those metals, seven of them Cr's, were then 0.77 eV off, or 0.43 without Cr on BN, which was 2.2 eV too low. Three more were stopped unfinished.", "properties": {"electron barrier": {"bar": "missed, with an error in a change of substrate of 0.63 eV, against a bar of 0.40 and 1.31 for predicting no change", "least_change_taken_as_resolved": "0.65 eV"}, "hole barrier": {"bar": "missed, with an error in a change of substrate of 0.80 eV, against a bar of 0.40 and 1.71 for predicting no change", "least_change_taken_as_resolved": "0.8 eV"}}, "failed": {"a barrier's change between two metals on one substrate": "an error of 0.44 eV, against a bar of 0.40 and 0.38 for predicting no change", "work of separation": "an error in a change of 1.04 J/m², against a bar of 0.45 and 0.54 for predicting no change"}}, "known_limit": "Against measurements of liquid metals on crystals with a gap, this method's works of separation did worse than predicting no change. They are those of ideal, clean faces, and can be many times the measured ones, above all on diamond, SiC and nitrides.", "warnings": ["Nothing tests how far the two crystals would react in time, or whether this interface could be grown. Other faces, endings or oxygen contents can give very different values."], "caution": "Some of these results are doubtful; see the notes after them.", "substrate": {"formula": "Ca2SnO4", "space_group": "Pbam", "lattice_lengths_A": [5.748, 9.68, 3.268], "face": "(101)", "cells_in_the_ending": 1, "outer_planes_before_relaxing": "O, CaO at 0.5 Å, CaSn at 0.9 Å, O₂ at 1.3 Å (the cut goes through a plane of O₃, and leaves it partly filled, with O)", "on_the_relaxed_bare_face": "each element's outermost atom lies at a depth of 0.0 Å for O, 0.2 Å for Ca and 0.6 Å for Sn", "hse06_gap_eV": 4.47, "r2scan_rvv10_gap_without_spin_orbit_coupling_eV": 3.46, "spin_orbit_coupling_included": true, "bare_ionisation_energy_eV": 6.29, "bare_electron_affinity_eV": 1.82}, "film": {"formula": "PtAl", "space_group": "P2_13", "lattice_lengths_A": [4.869, 4.869, 4.869], "face": "(110)", "cells_in_the_ending": 1, "outer_planes_before_relaxing": "Al, PtAl at 0.6 Å, Pt at 1.3 Å, Pt at 1.7 Å", "on_the_relaxed_bare_face": "each element's outermost atom lies at a depth of 0.0 Å for Al and 0.6 Å for Pt", "note": "The lattice lengths are the unstrained crystal's, and the bare levels the strained film's.", "bare_work_function_eV": 4.69}, "fit": "2 cells of PtAl(110) on 1 of Ca₂SnO₄(101), with [1-10] along [10-1], in 64.0 Å² and 155 atoms; the film is strained by −0.6% and −4.0% in the plane and +2.5% along its normal", "values": {"electron_barrier_eV": 1.13, "hole_barrier_eV": 3.34, "work_of_separation_J_per_m2": 1.86, "shortest_distance_across_A": 1.75, "interface_dipole_eV": 1.74}, "standard_errors": {}, "definitions": {"electron_barrier_eV": "The substrate's conduction edge less the Fermi level.", "hole_barrier_eV": "The Fermi level less the substrate's valence edge.", "work_of_separation_J_per_m2": "The energy to part the interface into two relaxed slabs, with the film still strained.", "shortest_distance_across_A": "The shortest distance between an atom of the substrate and one of the film.", "interface_dipole_eV": "How far joining raises the film's levels against the substrate's, from where a common vacuum level puts them."}, "search": ["the learned potential PET-MAD, with D3's dispersion, relaxed 96 placings of 3 pairs of endings, and has a work of separation of 2.02 J/m² for this one", "Ca₂SnO₄ ends, before relaxing and in one cell of its face, in O, CaO at 0.5 Å, CaSn at 0.9 Å, O₂ at 1.3 Å (the cut goes through a plane of O₃, and leaves it partly filled, with O)", "PtAl ends, before relaxing and in one cell of its face, in Al, PtAl at 0.6 Å, Pt at 1.3 Å, Pt at 1.7 Å", "PtAl is chiral, and the search may have laid it in either hand"], "other_endings": ["in the same DFT with PtAl ending in PtAl, Pt at 0.7 Å, Pt at 1.1 Å, PtAl at 1.7 Å, which ranks 0.15 J/m² behind: electron barrier 1.60 eV, hole barrier 2.88 eV, dipole +1.33 eV and work of separation 1.94 J/m², with a bare work function of 4.75 eV for PtAl and Al–O nearest across (its joined cell's furthest atom, of O, moved 0.83 Å)", "in the same DFT with PtAl ending in Pt, PtAl at 0.7 Å, Al at 1.3 Å, Al at 1.7 Å, which ranks 0.54 J/m² behind: electron barrier 0.85 eV, hole barrier 3.62 eV, dipole +2.23 eV and work of separation 1.44 J/m², with a bare work function of 4.90 eV for PtAl and Al–O nearest across (its joined cell's furthest atom, of Pt, moved 0.50 Å)"], "bonding": "shortest distance across 1.75 Å (Al–O, the film's atom first); contacts within 1.17 times their covalent radii and 0.7 Å of both atoms' shortest: Al–O 4.7 per nm² at 1.75–1.82 Å, Pt–Sn 1.6 per nm² at 2.66 Å, Pt–Ca 6.2 per nm² at 3.02–3.65 Å, Al–Ca 1.6 per nm² at 3.47 Å", "structure": {"cell_A": [[6.612, 0.0, 0.0], [0.0, 9.68, 0.0], [0.0, 0.0, 46.08]], "symbols": "O O Ca Sn Ca O O O O Ca Sn Ca O O O O Ca Sn Ca O O O O Ca Sn Ca O O O O Ca Sn Ca O O O O Ca Sn Ca O O O O Ca Sn Ca O O O O Ca Sn Ca O O O O Ca Sn Ca O O O O Ca Sn Ca O O O O Ca Sn Ca O O O O Ca Sn Ca O O O O Ca Sn Ca O O Al Pt Al Pt Pt Pt Al Al Al Pt Al Pt Pt Pt Al Al Al Pt Al Pt Pt Pt Al Al Al Pt Al Pt Pt Pt Al Al Al Pt Al Pt Pt Pt Al Al Al Pt Al Pt Pt Pt Al Al Al Pt Al Pt Pt Pt Al Al Al Pt Al Pt Pt Pt Al Al", "substrate_atoms": 91, "positions_from_the_learned_potential_A": [[1.82, 4.42, 6.72], [5.6, 3.1, 6.72], [2.65, 6.39, 6.94], [6.51, 4.74, 7.27], [3.4, 2.91, 7.17], [0.43, 6.71, 7.38], [4.24, 0.36, 7.88], [4.54, 5.5, 7.87], [1.66, 1.76, 8.16], [5.3, 7.93, 8.28], [2.44, 0.05, 8.73], [6.0, 1.69, 8.52], [2.93, 7.76, 8.79], [0.11, 4.41, 9.31], [0.43, 9.14, 9.31], [4.08, 3.01, 9.48], [1.09, 6.63, 9.74], [4.74, 4.87, 9.91], [1.83, 3.11, 10.11], [5.44, 6.75, 10.32], [2.65, 0.42, 10.74], [2.83, 5.35, 10.71], [0.0, 1.85, 10.91], [3.62, 7.9, 11.17], [0.64, 9.67, 11.37], [4.36, 1.8, 11.5], [1.34, 7.8, 11.75], [5.1, 4.36, 11.98], [5.33, 9.21, 12.11], [2.47, 2.97, 12.37], [6.11, 6.6, 12.56], [3.15, 4.84, 12.76], [0.2, 3.08, 12.96], [3.84, 6.71, 13.15], [0.98, 0.48, 13.4], [1.21, 5.32, 13.53], [4.97, 1.87, 13.79], [2.0, 7.92, 13.98], [5.65, 0.0, 14.18], [2.7, 1.76, 14.38], [6.34, 7.81, 14.57], [3.48, 4.36, 14.82], [3.71, 9.21, 14.95], [0.86, 2.97, 15.21], [4.5, 6.6, 15.4], [1.54, 4.84, 15.6], [5.2, 3.08, 15.8], [2.22, 6.71, 15.99], [5.98, 0.48, 16.24], [6.21, 5.32, 16.37], [3.35, 1.87, 16.63], [0.38, 7.92, 16.82], [4.04, 0.0, 17.02], [1.08, 1.76, 17.22], [4.72, 7.81, 17.41], [1.87, 4.36, 17.66], [2.1, 9.21, 17.79], [5.85, 2.97, 18.05], [2.88, 6.6, 18.24], [6.54, 4.84, 18.44], [3.58, 3.08, 18.64], [0.61, 6.71, 18.83], [4.36, 0.48, 19.08], [4.59, 5.3, 19.25], [1.76, 1.9, 19.47], [5.36, 7.9, 19.67], [2.44, 0.02, 19.8], [6.08, 1.81, 20.03], [3.07, 7.82, 20.25], [0.27, 4.32, 20.51], [0.44, 9.3, 20.44], [4.26, 2.92, 20.93], [1.26, 6.49, 21.11], [4.94, 4.8, 21.3], [2.01, 3.02, 21.51], [5.59, 6.67, 21.72], [2.68, 0.56, 21.87], [2.96, 5.19, 22.1], [0.18, 1.93, 22.46], [3.68, 8.05, 22.5], [0.71, 9.66, 22.44], [4.47, 1.62, 22.96], [1.46, 7.91, 22.95], [5.16, 4.23, 23.33], [5.49, 9.24, 23.16], [2.7, 2.78, 24.04], [6.3, 7.04, 24.0], [3.35, 4.88, 24.11], [0.28, 3.26, 24.36], [4.0, 6.86, 24.37], [1.24, 5.35, 24.47], [5.96, 4.66, 39.36], [6.55, 2.22, 38.82], [2.0, 3.59, 38.85], [2.53, 5.98, 38.22], [4.24, 3.62, 37.89], [0.3, 4.55, 37.02], [4.81, 6.07, 37.2], [0.96, 2.12, 36.44], [2.64, 4.57, 36.05], [3.25, 2.14, 35.33], [5.28, 3.61, 35.38], [5.9, 6.03, 34.7], [0.97, 3.61, 34.26], [3.64, 4.54, 33.62], [1.58, 6.05, 33.6], [4.27, 2.14, 32.94], [5.93, 4.56, 32.51], [6.55, 2.13, 31.82], [1.99, 3.62, 31.86], [2.59, 6.03, 31.23], [4.28, 3.61, 30.8], [0.31, 4.54, 30.08], [4.91, 6.04, 30.1], [0.98, 2.1, 29.48], [2.6, 4.55, 29.09], [3.35, 2.16, 28.51], [5.4, 3.75, 28.2], [5.8, 6.17, 27.44], [1.08, 3.26, 27.27], [3.52, 4.66, 26.76], [1.26, 5.6, 26.24], [3.11, 2.39, 25.77], [5.96, 9.5, 39.36], [6.55, 7.06, 38.82], [2.0, 8.43, 38.85], [2.53, 1.14, 38.22], [4.24, 8.46, 37.89], [0.3, 9.39, 37.02], [4.81, 1.23, 37.2], [0.96, 6.96, 36.44], [2.64, 9.41, 36.05], [3.25, 6.98, 35.33], [5.28, 8.45, 35.38], [5.9, 1.19, 34.7], [0.97, 8.45, 34.26], [3.64, 9.38, 33.62], [1.58, 1.21, 33.6], [4.27, 6.98, 32.94], [5.93, 9.4, 32.51], [6.55, 6.97, 31.82], [1.99, 8.46, 31.86], [2.59, 1.16, 31.23], [4.28, 8.45, 30.79], [0.27, 9.39, 29.97], [4.89, 1.18, 30.12], [0.91, 6.95, 29.35], [2.63, 9.37, 29.02], [3.34, 6.99, 28.51], [5.49, 8.77, 27.84], [5.44, 1.7, 26.71], [1.18, 8.02, 27.07], [3.38, 9.64, 26.64], [1.01, 0.74, 26.64], [3.75, 7.23, 26.06]], "relaxed_positions_A": [[1.82, 4.42, 6.72], [5.6, 3.1, 6.72], [2.65, 6.39, 6.94], [6.51, 4.74, 7.27], [3.4, 2.91, 7.17], [0.43, 6.71, 7.38], [4.24, 0.36, 7.88], [4.54, 5.5, 7.87], [1.66, 1.76, 8.16], [5.3, 7.93, 8.28], [2.44, 0.05, 8.73], [6.0, 1.69, 8.52], [2.93, 7.76, 8.79], [0.11, 4.41, 9.31], [0.43, 9.14, 9.31], [4.08, 3.01, 9.48], [1.09, 6.63, 9.74], [4.74, 4.87, 9.91], [1.83, 3.11, 10.11], [5.44, 6.75, 10.32], [2.65, 0.42, 10.74], [2.83, 5.35, 10.71], [0.0, 1.85, 10.91], [3.62, 7.9, 11.17], [0.64, 9.67, 11.37], [4.36, 1.8, 11.5], [1.34, 7.8, 11.75], [5.1, 4.36, 11.98], [5.33, 9.21, 12.11], [2.47, 2.97, 12.37], [6.11, 6.6, 12.56], [3.15, 4.84, 12.76], [0.2, 3.08, 12.96], [3.84, 6.71, 13.15], [0.98, 0.48, 13.4], [1.21, 5.32, 13.53], [4.97, 1.87, 13.79], [2.0, 7.92, 13.98], [5.65, 0.0, 14.18], [2.7, 1.76, 14.38], [6.34, 7.81, 14.57], [3.48, 4.36, 14.82], [3.71, 9.21, 14.95], [0.86, 2.97, 15.21], [4.5, 6.6, 15.4], [1.54, 4.84, 15.6], [5.2, 3.08, 15.8], [2.22, 6.71, 15.99], [5.98, 0.48, 16.24], [6.21, 5.32, 16.37], [3.35, 1.87, 16.63], [0.38, 7.92, 16.82], [4.04, 0.0, 17.02], [1.08, 1.76, 17.22], [4.72, 7.81, 17.41], [1.87, 4.36, 17.66], [2.1, 9.21, 17.79], [5.85, 2.97, 18.05], [2.88, 6.6, 18.24], [6.54, 4.84, 18.44], [3.58, 3.08, 18.64], [0.61, 6.71, 18.83], [4.36, 0.48, 19.08], [4.6, 5.3, 19.24], [1.75, 1.9, 19.46], [5.36, 7.89, 19.68], [2.44, 0.02, 19.8], [6.08, 1.81, 20.03], [3.08, 7.81, 20.25], [0.27, 4.32, 20.5], [0.45, 9.3, 20.44], [4.25, 2.93, 20.9], [1.27, 6.5, 21.13], [4.94, 4.8, 21.31], [2.01, 3.03, 21.51], [5.6, 6.66, 21.72], [2.69, 0.56, 21.85], [2.97, 5.21, 22.11], [0.18, 1.94, 22.42], [3.7, 8.03, 22.51], [0.72, 9.68, 22.43], [4.46, 1.65, 22.94], [1.47, 7.94, 22.94], [5.14, 4.17, 23.3], [5.49, 9.27, 23.13], [2.67, 2.73, 24.06], [6.32, 7.11, 24.01], [3.37, 4.88, 24.13], [0.28, 3.27, 24.35], [4.06, 6.88, 24.39], [1.2, 5.35, 24.45], [5.91, 4.64, 39.39], [6.51, 2.2, 38.85], [1.95, 3.56, 38.87], [2.48, 5.95, 38.24], [4.2, 3.59, 37.91], [0.25, 4.53, 37.04], [4.77, 6.05, 37.23], [0.91, 2.1, 36.47], [2.6, 4.55, 36.08], [3.2, 2.12, 35.36], [5.24, 3.59, 35.4], [5.85, 6.01, 34.72], [0.93, 3.59, 34.28], [3.59, 4.52, 33.65], [1.53, 6.03, 33.62], [4.23, 2.11, 32.97], [5.88, 4.54, 32.53], [6.51, 2.11, 31.85], [1.94, 3.6, 31.88], [2.55, 6.01, 31.25], [4.25, 3.58, 30.8], [0.28, 4.52, 30.1], [4.87, 6.01, 30.12], [0.91, 2.08, 29.48], [2.56, 4.53, 29.09], [3.28, 2.12, 28.53], [5.33, 3.7, 28.25], [5.8, 6.09, 27.48], [1.01, 3.26, 27.27], [3.49, 4.64, 26.78], [1.26, 5.6, 26.22], [3.06, 2.37, 25.8], [5.91, 9.48, 39.39], [6.51, 7.04, 38.85], [1.95, 8.4, 38.87], [2.48, 1.11, 38.24], [4.2, 8.43, 37.91], [0.25, 9.37, 37.04], [4.77, 1.21, 37.23], [0.91, 6.94, 36.47], [2.6, 9.39, 36.08], [3.2, 6.96, 35.36], [5.24, 8.43, 35.4], [5.85, 1.17, 34.72], [0.93, 8.43, 34.28], [3.59, 9.36, 33.65], [1.53, 1.19, 33.62], [4.23, 6.95, 32.97], [5.88, 9.38, 32.53], [6.51, 6.95, 31.85], [1.94, 8.44, 31.88], [2.55, 1.15, 31.25], [4.23, 8.41, 30.81], [0.24, 9.36, 29.97], [4.83, 1.13, 30.14], [0.88, 6.94, 29.35], [2.58, 9.33, 29.03], [3.31, 6.98, 28.53], [5.48, 8.75, 27.77], [5.4, 1.66, 26.75], [1.16, 7.98, 27.04], [3.35, 9.59, 26.66], [0.98, 0.74, 26.62], [3.76, 7.17, 26.09]], "largest_force_eV_per_A": 0.043}, "notes_on_the_results": {"warnings": ["Ca₂SnO₄'s bare levels, and so the dipole, are those of its partly filled plane, and may be far from a real surface's. So may the line-up, where the crystals hardly bond."]}, "run_times": ["structure search with the learned potential PET-MAD and D3 (155 atoms): 614 s on 16 vCPUs (AMD EPYC).", "r²SCAN+rVV10 potentials and edges of a bulk crystal in our DFT code (14 atoms): 17 s on 16 vCPUs (Intel Xeon).", "HSE06 band edges of a bulk crystal in our DFT code (14 atoms): 13 s on 16 vCPUs (AMD EPYC).", "r²SCAN+rVV10 relaxation of a slab in our DFT code, 7 runs (64 to 155 atoms): 111 to 1,224 s each on 16 vCPUs (Intel Xeon).", "r²SCAN+rVV10 single point of a slab in our DFT code, 7 runs (64 to 155 atoms): 93 to 1,258 s each on 16 vCPUs (Intel Xeon)."]}